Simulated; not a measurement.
{"formula": "Ti3WB4", "space_group": "Pm", "property": "orbital make-up of the electronic states", "method": {"name": "r²SCAN, with Löwdin's projections of the states", "program": "our DFT code", "known_error": "In our tests on 61 crystals, our DFT code and VASP agreed within 0.05 eV on a centre and 1 point on a share nine times in ten, but another choice of orbitals often changes a share by 10 to 60% of itself, and typically moves a centre by 0.1 eV, or by 0.3 for an early metal's d and 0.7 for a metal's p."}, "notes": ["Our DFT code projects the states on free atoms' orbitals, made orthogonal by Löwdin's method, and our own script averages over energy, so counts and shares are approximate.", "A shell's centre is the mean energy of the middle 80% of its filled states, over all its element's atoms, and its marks are the means around their 10% and 90% points. Its count includes its share of the bonds, so a formally empty shell has one too.", "Energies are from the Fermi level, and states are counted down to −17 eV. A shell may have gaps between its marks, so its centre is a mean and needn't be a level. Weight in a distant band can pull a mark far out, and the centre too.", "Densities of states are of both spins, and are converged to about 5%, except beside narrow peaks and in dips. Those at the Fermi level are averaged over about 0.1 eV, so beside a steep edge they take in its tail.", "The rest of the states lies in shells that aren't named, such as most elements' outer s, or in no orbital, as between the atoms. Most metals' empty p shells aren't projected on, so their neighbours' counts and shares take in part of that weight.", "These states are calculated without spin–orbit coupling, which would split W 5d."], "values": {"filled_shells": {"Ti 3d": {"electrons_per_atom": 2.9, "centre_eV": -2.03, "lower_mark_eV": -5.8, "upper_mark_eV": -0.4}, "W 5d": {"electrons_per_atom": 4.9, "centre_eV": -3.04, "lower_mark_eV": -6.9, "upper_mark_eV": -0.7}, "B 2p": {"electrons_per_atom": 2.6, "centre_eV": -3.94, "lower_mark_eV": -8.2, "upper_mark_eV": -1.6}}, "states_at_the_fermi_level_per_eV_per_atom": 0.38, "mean_states_per_eV_per_atom_in_ranges_from_the_fermi_level": {"−1.5 to 0 eV": 0.49, "−0.3 to 0 eV": 0.4, "0 to 0.3 eV": 0.31, "0 to 1.5 eV": 0.29}, "shares_at_the_fermi_level_percent": {"Ti 3d": 66, "W 5d": 21, "B 2p": 9, "the rest": 4}, "states_at_the_fermi_level_per_eV_per_atom_of_its_element": {"Ti 3d": 0.68, "W 5d": 0.64, "B 2p": 0.069}}, "structure": {"cell": {"a": 4.536, "b": 3.045, "c": 6.019, "beta": 90.39}, "sites": [["Ti", "1a", 0, 0, 0], ["Ti", "1a", 0.26, 0, 0.4964], ["Ti", "1b", 0.5042, 0.5, 0.849], ["W", "1b", 0.7563, 0.5, 0.3516], ["B", "1a", 0.479, 0, 0.1434], ["B", "1a", 0.7754, 0, 0.6415], ["B", "1b", 0.2756, 0.5, 0.204], ["B", "1b", 0.9809, 0.5, 0.7019]], "relaxed_in": "r²SCAN", "starting_structure": "a guess, made by putting other elements into another crystal's structure, and relaxing or resizing it with learned potentials"}, "ground_state": {"method": "r²SCAN", "program": "our DFT code", "energy_above_hull_meV_per_atom": 0, "magnetic_order": "none"}, "notes_on_the_results": {"notes": ["Within 1.5 eV of the Fermi level the density of states, per eV and atom and averaged over about 0.1 eV, is highest (0.61) at the lower end of that range. Within 1.5 eV of the Fermi level it is lowest (0.22) at +0.90 eV."]}, "run_times": {"this_property": ["Our DFT code, r²SCAN single point with density of states (8 atoms, 576 k-points, 3,630-point k-mesh for the density of states): 29 s on 16 vCPUs (AMD EPYC)."]}}